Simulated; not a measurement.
{"material": "P-31m Ta₂N(10-10) on I-42d CuBS₂(101)", "family": "metals on semiconductors and insulators", "design": {"substrate": "CuBS2", "film": "Ta2N", "fit": 1}, "method": "One abrupt interface between two stoichiometric slabs in vacuum, at 0 K, with the film strained to the substrate. Indices are on the axes of each space group's standard setting. Each crystal was relaxed beforehand in r²SCAN+rVV10 in VASP. The learned potential PET-MAD ranked its faces and endings, and with D3 chose the arrangement, and but for magnetic metals and some other magnets set the film's thinning and inner displacements and each slab's far face, which DFT holds as they are. r²SCAN+rVV10 in our DFT code (PAW, 480 eV, dipole correction) relaxed up to 6 Å on each side of the interface, and the same atoms of each slab alone, for up to three pairs of endings. The values are those of the pair with the highest work of separation less the cost of its two cuts, which is the potential's less what the bare slabs gain in DFT. Band edges are those of the unstrained bulk crystals in HSE06, plus any spin–orbit shift from r²SCAN in VASP, lined up by the atoms' potentials in each slab's middle, and followed to the interface along any field there.", "check_against_measurements": {"summary": "The barriers were compared with published measurements on 249 pairs, whatever face was measured and with a pair's two barriers related by its measured gap, and were 0.45 eV off for electrons and 0.53 for holes (root mean square), with the largest misses on wide gaps. Their differences between two substrates under one metal beat predicting none, though for electrons only narrowly without the gaps of over 5 eV, but those between two metals on one substrate didn't: they were 0.44 eV off against 0.38, though 70% of those measured at 0.2 eV or more had the right sign. The works were compared with those of 62 pairs, mostly from liquid drops on ceramics or glass and then raised by 28% (the median by which the solid metals' calculated surface energies exceed their liquids' measured surface tensions), and were 0.76 J/m² too high on average, most of all on nitrides, SiC and diamond, and their differences were worse than predicting none (1.04 against 0.54 J/m²). The dipole is unchecked. Where two metals' barriers were calculated to differ by 0.65 eV or more, the measured difference was typically a third of that, so a ranking of metals is the calculation's, and may not hold in real contacts. The 25 electron barriers that were calculated at 0.6 eV or less, with 1.5 eV or more for holes, were 0.5 eV too low on average. About a fifth of the library was added after this comparison: most of its magnets, ordered alloys and semimetals, every crystal of over 24 atoms, and those with Pr, Nd or a noble gas. Eleven electron barriers with those metals, seven of them Cr's, were then 0.77 eV off, or 0.43 without Cr on BN, which was 2.2 eV too low. Three more were stopped unfinished.", "properties": {"electron barrier": {"bar": "missed, with an error in a change of substrate of 0.63 eV, against a bar of 0.40 and 1.31 for predicting no change", "least_change_taken_as_resolved": "0.65 eV"}, "hole barrier": {"bar": "missed, with an error in a change of substrate of 0.80 eV, against a bar of 0.40 and 1.71 for predicting no change", "least_change_taken_as_resolved": "0.8 eV"}}, "failed": {"a barrier's change between two metals on one substrate": "an error of 0.44 eV, against a bar of 0.40 and 0.38 for predicting no change", "work of separation": "an error in a change of 1.04 J/m², against a bar of 0.45 and 0.54 for predicting no change"}}, "known_limit": "Against measurements of liquid metals on crystals with a gap, this method's works of separation did worse than predicting no change. They are those of ideal, clean faces, and can be many times the measured ones, above all on diamond, SiC and nitrides. Our DFT code often warns that a k-mesh, which is shifted off Γ, lacks the crystal's symmetry. For 107 bulk crystals with that warning, the HSE06 gaps were within 0.1 eV of VASP's. Its effect on the slabs is untested.", "warnings": ["Nothing tests how far the two crystals would react in time, or whether this interface could be grown. Other faces, endings or oxygen contents can give very different values."], "caution": "Some of these results are doubtful; see the notes after them.", "substrate": {"formula": "CuBS2", "space_group": "I-42d", "lattice_lengths_A": [4.974, 4.974, 9.012], "face": "(101)", "cells_in_the_ending": 1, "outer_planes_before_relaxing": "Cu, S at 0.5 Å, Cu at 1.1 Å, S at 1.9 Å", "on_the_relaxed_bare_face": "each element's outermost atom lies at a depth of 0.0 Å for S, 0.1 Å for Cu and 1.8 Å for B", "hse06_gap_eV": 2.74, "r2scan_rvv10_gap_without_spin_orbit_coupling_eV": 1.91, "spin_orbit_coupling_included": true, "bare_ionisation_energy_eV": 5.6, "bare_electron_affinity_eV": 2.87}, "film": {"formula": "Ta2N", "space_group": "P-31m", "lattice_lengths_A": [5.279, 5.279, 4.923], "face": "(10-10)", "cells_in_the_ending": 1, "outer_planes_before_relaxing": "Ta₂N, Ta₂N at 1.5 Å", "on_the_relaxed_bare_face": "each element's outermost atom lies at a depth of 0.0 Å for N and 0.2 Å for Ta", "note": "The lattice lengths are the unstrained crystal's, and the bare levels the strained film's.", "bare_work_function_eV": 4.25}, "fit": "2 cells of Ta₂N(10-10) on 2 of CuBS₂(101), with [0001] along [010], in 51.2 Å² and 134 atoms; the film is strained by +1.0% and −2.5% in the plane and +0.5% along its normal", "values": {"electron_barrier_eV": 1.44, "hole_barrier_eV": 1.3, "work_of_separation_J_per_m2": 2.82, "shortest_distance_across_A": 2.06, "interface_dipole_eV": -0.06}, "standard_errors": {}, "definitions": {"electron_barrier_eV": "The substrate's conduction edge less the Fermi level.", "hole_barrier_eV": "The Fermi level less the substrate's valence edge.", "work_of_separation_J_per_m2": "The energy to part the interface into two relaxed slabs, with the film still strained.", "shortest_distance_across_A": "The shortest distance between an atom of the substrate and one of the film.", "interface_dipole_eV": "How far joining raises the film's levels against the substrate's, from where a common vacuum level puts them."}, "search": ["the learned potential PET-MAD, with D3's dispersion, relaxed 32 placings of 2 pairs of endings, and has a work of separation of 3.00 J/m² for this one", "CuBS₂ ends, before relaxing and in one cell of its face, in Cu, S at 0.5 Å, Cu at 1.1 Å, S at 1.9 Å", "Ta₂N ends, before relaxing and in one cell of its face, in Ta₂N, Ta₂N at 1.5 Å"], "other_endings": ["in the same DFT with CuBS₂ ending in S, B at 0.3 Å, S at 0.9 Å, B at 1.4 Å, which ranks 0.80 J/m² behind: electron barrier 1.51 eV, hole barrier 1.23 eV, dipole −0.90 eV and work of separation 2.02 J/m², with a bare ionisation energy of 6.38 eV for CuBS₂ and Ta–B nearest across (its joined cell's furthest atom, of S, moved 0.39 Å)"], "bonding": "shortest distance across 2.06 Å (N–Cu, the film's atom first); contacts within 1.17 times their covalent radii and 0.7 Å of both atoms' shortest: N–Cu 3.9 per nm² at 2.06–2.16 Å, Ta–S 7.8 per nm² at 2.48–2.70 Å, Ta–Cu 13.7 per nm² at 2.58–2.96 Å", "structure": {"cell_A": [[4.974, 0.0, 0.0], [0.0, 10.294, 0.0], [0.0, 0.0, 48.0]], "symbols": "S B S B S Cu S Cu S B S B S Cu S Cu S B S B S Cu S Cu S B S B S Cu S Cu S B S B S Cu S Cu S B S B S Cu S Cu S B S B S Cu S Cu S B S B S Cu S Cu S B S B S Cu S Cu S B S B S Cu S Cu Ta Ta N Ta Ta N Ta Ta N Ta Ta N Ta Ta N Ta Ta N Ta Ta N Ta Ta N Ta Ta N Ta Ta N Ta Ta N Ta Ta N Ta Ta N Ta Ta N Ta Ta N Ta Ta N Ta Ta N Ta Ta N", "substrate_atoms": 80, "positions_from_the_learned_potential_A": [[1.21, 3.15, 6.74], [0.27, 4.5, 7.55], [3.47, 1.06, 7.37], [2.46, 2.56, 8.04], [3.65, 4.15, 8.38], [4.91, 0.73, 9.11], [1.52, 2.24, 9.7], [0.01, 3.86, 10.19], [3.73, 0.42, 11.01], [2.48, 1.87, 11.33], [3.47, 3.47, 11.86], [2.49, 5.06, 12.41], [1.24, 1.37, 12.72], [0.0, 3.08, 13.49], [1.51, 4.67, 14.04], [2.49, 1.11, 14.58], [3.73, 2.82, 15.36], [2.49, 4.28, 15.67], [0.98, 0.72, 16.22], [0.0, 2.31, 16.76], [1.24, 3.77, 17.07], [2.49, 0.34, 17.85], [3.99, 1.93, 18.39], [2.49, 3.51, 18.94], [1.24, 0.08, 19.71], [0.0, 1.54, 20.03], [0.98, 3.13, 20.57], [0.0, 4.72, 21.12], [3.73, 1.03, 21.43], [2.49, 2.74, 22.2], [3.99, 4.36, 22.76], [4.96, 0.74, 23.29], [1.2, 2.5, 24.0], [0.0, 4.0, 24.38], [3.44, 0.37, 24.91], [2.45, 2.01, 25.34], [3.68, 3.46, 25.77], [4.96, 10.23, 26.49], [1.54, 1.66, 26.99], [4.77, 3.01, 27.72], [3.7, 8.29, 6.74], [2.76, 9.65, 7.55], [0.98, 6.21, 7.37], [4.95, 7.71, 8.04], [1.17, 9.3, 8.38], [2.42, 5.88, 9.11], [4.0, 7.39, 9.7], [2.49, 9.0, 10.19], [1.24, 5.57, 11.01], [4.97, 7.02, 11.33], [0.98, 8.61, 11.86], [0.0, 10.2, 12.41], [3.73, 6.52, 12.72], [2.49, 8.23, 13.49], [3.99, 9.82, 14.04], [0.0, 6.26, 14.58], [1.24, 7.97, 15.36], [0.0, 9.43, 15.67], [3.47, 5.87, 16.22], [2.49, 7.46, 16.76], [3.73, 8.92, 17.07], [0.0, 5.49, 17.85], [1.51, 7.07, 18.39], [0.0, 8.66, 18.94], [3.73, 5.23, 19.71], [2.49, 6.69, 20.03], [3.47, 8.28, 20.57], [2.49, 9.86, 21.12], [1.24, 6.18, 21.43], [0.0, 7.89, 22.2], [1.51, 9.46, 22.76], [2.42, 5.89, 23.33], [3.73, 7.6, 24.05], [2.48, 9.04, 24.39], [1.0, 5.49, 25.06], [0.02, 7.12, 25.4], [1.3, 8.5, 25.84], [2.93, 4.93, 27.62], [4.11, 6.79, 27.16], [3.0, 10.27, 27.9], [0.44, 0.67, 41.11], [2.56, 7.62, 41.11], [1.5, 9.29, 41.26], [2.76, 10.17, 39.71], [0.25, 8.42, 39.71], [3.99, 1.57, 39.78], [2.77, 7.56, 38.18], [0.23, 0.73, 38.18], [1.5, 9.29, 38.17], [0.24, 8.45, 36.64], [2.77, 10.14, 36.64], [1.5, 1.57, 36.66], [2.76, 7.57, 35.12], [0.25, 0.72, 35.12], [3.99, 9.29, 35.11], [2.76, 10.14, 33.6], [0.24, 8.43, 33.59], [1.5, 6.72, 33.56], [0.23, 0.72, 32.06], [2.78, 7.56, 32.04], [1.5, 9.28, 32.07], [2.78, 10.13, 30.57], [0.25, 8.42, 30.56], [3.99, 6.73, 30.42], [2.64, 7.62, 28.98], [0.32, 0.64, 29.1], [1.5, 9.27, 29.04], [0.44, 5.82, 41.11], [2.56, 2.47, 41.11], [1.5, 4.14, 41.26], [2.76, 5.02, 39.71], [0.25, 3.27, 39.71], [3.99, 6.72, 39.78], [2.77, 2.41, 38.18], [0.23, 5.88, 38.18], [1.5, 4.15, 38.17], [0.24, 3.3, 36.64], [2.77, 4.99, 36.64], [1.5, 6.72, 36.66], [2.76, 2.42, 35.12], [0.25, 5.87, 35.12], [3.99, 4.14, 35.11], [2.77, 5.0, 33.59], [0.24, 3.3, 33.58], [1.5, 1.57, 33.58], [0.24, 5.86, 32.03], [2.76, 2.43, 32.06], [1.5, 4.15, 32.04], [2.78, 5.03, 30.54], [0.23, 3.28, 30.48], [3.98, 1.57, 30.53], [2.61, 2.45, 29.13], [0.42, 5.84, 29.04], [1.54, 4.18, 28.93]], "relaxed_positions_A": [[1.21, 3.15, 6.74], [0.27, 4.5, 7.55], [3.47, 1.06, 7.37], [2.46, 2.56, 8.04], [3.65, 4.15, 8.38], [4.91, 0.73, 9.11], [1.52, 2.24, 9.7], [0.01, 3.86, 10.19], [3.73, 0.42, 11.01], [2.48, 1.87, 11.33], [3.47, 3.47, 11.86], [2.49, 5.06, 12.41], [1.24, 1.37, 12.72], [0.0, 3.08, 13.49], [1.51, 4.67, 14.04], [2.49, 1.11, 14.58], [3.73, 2.82, 15.36], [2.49, 4.28, 15.67], [0.98, 0.72, 16.22], [0.0, 2.31, 16.76], [1.24, 3.77, 17.07], [2.49, 0.34, 17.85], [3.99, 1.93, 18.39], [2.49, 3.51, 18.94], [1.24, 0.08, 19.71], [0.0, 1.54, 20.03], [0.98, 3.13, 20.57], [0.0, 4.72, 21.12], [3.73, 1.03, 21.43], [2.49, 2.74, 22.2], [3.98, 4.36, 22.74], [4.96, 0.75, 23.29], [1.19, 2.51, 23.99], [-0.01, 4.01, 24.37], [3.44, 0.4, 24.91], [2.44, 2.03, 25.33], [3.65, 3.51, 25.72], [4.97, 10.33, 26.52], [1.57, 1.72, 27.01], [4.66, 2.85, 27.62], [3.7, 8.29, 6.74], [2.76, 9.65, 7.55], [0.98, 6.21, 7.37], [4.95, 7.71, 8.04], [1.17, 9.3, 8.38], [2.42, 5.88, 9.11], [4.0, 7.39, 9.7], [2.49, 9.0, 10.19], [1.24, 5.57, 11.01], [4.97, 7.02, 11.33], [0.98, 8.61, 11.86], [0.0, 10.2, 12.41], [3.73, 6.52, 12.72], [2.49, 8.23, 13.49], [3.99, 9.82, 14.04], [0.0, 6.26, 14.58], [1.24, 7.97, 15.36], [0.0, 9.43, 15.67], [3.47, 5.87, 16.22], [2.49, 7.46, 16.76], [3.73, 8.92, 17.07], [0.0, 5.49, 17.85], [1.51, 7.07, 18.39], [0.0, 8.66, 18.94], [3.73, 5.23, 19.71], [2.49, 6.69, 20.03], [3.47, 8.28, 20.57], [2.49, 9.86, 21.12], [1.24, 6.18, 21.43], [0.0, 7.89, 22.2], [1.5, 9.47, 22.76], [2.43, 5.91, 23.34], [3.72, 7.62, 24.06], [2.47, 9.07, 24.4], [1.0, 5.51, 25.03], [0.01, 7.13, 25.42], [1.28, 8.55, 25.85], [3.0, 4.88, 27.73], [4.15, 6.75, 27.2], [3.01, 10.22, 27.91], [0.47, 0.64, 41.16], [2.59, 7.59, 41.17], [1.53, 9.26, 41.32], [2.78, 10.14, 39.77], [0.28, 8.39, 39.76], [4.02, 1.54, 39.84], [2.8, 7.53, 38.24], [0.26, 0.7, 38.24], [1.53, 9.26, 38.23], [0.27, 8.42, 36.7], [2.79, 10.11, 36.7], [1.53, 1.54, 36.71], [2.78, 7.54, 35.17], [0.27, 0.69, 35.17], [4.02, 9.26, 35.17], [2.79, 10.11, 33.64], [0.26, 8.4, 33.64], [1.53, 6.68, 33.62], [0.27, 0.69, 32.1], [2.8, 7.53, 32.08], [1.53, 9.25, 32.13], [2.8, 10.08, 30.59], [0.28, 8.4, 30.6], [4.02, 6.71, 30.47], [2.67, 7.58, 29.01], [0.34, 0.61, 29.15], [1.51, 9.23, 29.1], [0.47, 5.79, 41.16], [2.59, 2.44, 41.17], [1.53, 4.11, 41.32], [2.78, 4.99, 39.77], [0.28, 3.24, 39.76], [4.02, 6.69, 39.84], [2.8, 2.38, 38.24], [0.26, 5.85, 38.24], [1.53, 4.12, 38.23], [0.27, 3.27, 36.7], [2.79, 4.96, 36.7], [1.53, 6.69, 36.71], [2.78, 2.39, 35.17], [0.27, 5.84, 35.17], [4.02, 4.11, 35.17], [2.8, 4.97, 33.63], [0.27, 3.27, 33.62], [1.53, 1.54, 33.63], [0.28, 5.83, 32.06], [2.8, 2.4, 32.11], [1.53, 4.11, 32.11], [2.82, 4.98, 30.58], [0.26, 3.26, 30.5], [4.01, 1.53, 30.56], [2.65, 2.38, 29.17], [0.48, 5.82, 29.1], [1.6, 4.15, 29.05]], "largest_force_eV_per_A": 0.072}, "notes_on_the_results": {"warnings": ["The joined cell has rearranged, moving an atom of Cu in CuBS₂ by 2.0 Å, and another search could end elsewhere.", "The crystals have begun to react or mix, and the values include that. These atoms have lost at least half of their shortest bonds to their own crystal, and are bonded to the other: 1 Cu of CuBS₂ (from S to N)."]}, "run_times": ["structure search with the learned potential PET-MAD and D3 (134 atoms): 288 s on 16 vCPUs (AMD EPYC).", "r²SCAN+rVV10 potentials and edges of a bulk crystal in our DFT code (8 atoms): 5 s on 16 vCPUs (AMD EPYC).", "HSE06 band edges of a bulk crystal in our DFT code (8 atoms): 9 s on 16 vCPUs (AMD EPYC).", "r²SCAN+rVV10 relaxation of a slab in our DFT code, 5 runs (54 to 134 atoms): 87 to 730 s each on 16 vCPUs (AMD EPYC, Intel Xeon).", "r²SCAN+rVV10 single point of a slab in our DFT code, 5 runs (54 to 134 atoms): 110 to 877 s each on 16 vCPUs (Intel Xeon)."]}